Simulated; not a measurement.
{"property": "nucleation of a metal on a surface: a small cluster, flat against heaped", "metal": "Rh", "atoms": 2, "substrate": "bare TaC(100)", "series": ["Rh clusters on bare TaC(100), by the number of atoms", "Clusters of 2 atoms on bare TaC(100), by the metal", "Clusters of 2 Rh atoms, by the substrate"], "slab": "The slab was cut from the bulk crystal, with 4 atomic layers. The lowest 2 are held at the bulk's places. Its cell has 104 atoms. ", "method": "Plane-wave PAW DFT, with a dipole correction, a 3×3 k-mesh and 0.15 eV of Gaussian smearing, from which the energies are extrapolated to none. r²SCAN+rVV10 (cutoff 450 eV) chose the structures. RPBE (420 eV) and PBEsol (420 eV) relaxed those again wherever they give a value, with no wider search. All are on r²SCAN+rVV10's lattice. In the DFT code each final energy had a search for lower electronic states with collinear spins, which doesn't try every magnetic order. There is no spin–orbit, zero-point or thermal term, and no vibrations were calculated. The free atom is in each method's lowest state, which needn't be the real atom's.", "search": "The learned potentials PET-MAD-S v1.6.0 and PET-OMat-S v1.0.0 (with D3) and a third one relaxed 350 random, grown and altered starts, and any that split or came within 4.3 Å of its periodic image was dropped. r²SCAN+rVV10 at 450 eV on a 2×2 k-mesh shifted off Γ began to relax 9 of their low structures, and went on with 2, of which 1 had the full settings. A potential also chose some of the relaxations' steps, but every structure here ends on DFT's own forces (at most 0.06 eV/Å, or 0.08 in the other relaxed methods).", "definitions": "A cluster is heaped if an atom sits on top of others, or stands over 1.2 Å above one and clearly further from the slab, so an upright one counts. Any other is called flat, and can be tilted, puckered or even three-dimensional. Either may be a saddle. One under which a bond of the slab has parted counts apart, as reacted. Reactions, alloying and defects weren't searched for. But for their difference, the energies are of the lower of flat and heaped, and a positive binding is a gain.", "known_errors": "This method missed our own marks against measurements. In r²SCAN+rVV10, dimers' binding on metals had a median error of 47% (0.09 eV; always guessing the measured median gives 34%), too strong in 6 of 14, with the right sign in 10 of 11 changes over 0.1 eV. Lone atoms' binding, nearly all on metals, had a median error of 26% (0.53 eV; always guessing the measured median gives 15%), too strong in 21 of 26, with the right sign in 48 of 62 changes over 0.1 eV. Whether the flat cluster of six is the lower gave the observed wetting in 50 of 59 pairs, and wrongly said 'wets' in 9 and 'does not wet' in 0, while guessing that metals alone are wetted gets 50. No nitride, silica or passivated face was among these. A search of twice the effort from another seed, on 25 random pairs of this sort, ended over 0.1 eV lower for 8 of 129 structures and as much higher for 1 (by at most 1.2 eV, or 11% of that one's binding against free atoms). It found 6 forms that the first hadn't, and missed 3. With a denser mesh (and a metal one layer thicker) or a wider sheet, the binding per atom of 12 clusters of four against free atoms moved by at most 0.09 eV (2%). Heaped less flat moved by at most 0.11 eV (10% of its mean size), but for one case whose new search missed the lowest heap, by 2.0 eV.", "energies_eV": {"binding per atom, against lone adatoms": {"r²SCAN+rVV10": 0.31, "RPBE": 0.23, "PBEsol": 0.33}, "binding of the last atom, against a lone adatom": {"r²SCAN+rVV10": 0.63, "RPBE": 0.45, "PBEsol": 0.66}, "energy per atom over the bulk metal": {"r²SCAN+rVV10": 0.75, "RPBE": 0.53, "PBEsol": 0.75}, "binding per atom, against free atoms": {"r²SCAN+rVV10": 5.04, "RPBE": 4.46, "PBEsol": 5.93}}, "agreement_on_the_sign": {"binding per atom, against lone adatoms": "all 3 methods agree"}, "forms_not_found": {"heaped": "Of the heaped structures that r²SCAN+rVV10 followed, 2 became flat."}, "structures_in_r²SCAN+rVV10": {"surface_cell_ang": [[11.35, 0.0], [0.0, 11.35]], "flat": {"shape": "a line", "raised_atoms": 0, "distances_between_neighbours_ang": [2.66], "each_atom's_nearest_in_the_slab_ang": ["C 1.89", "C 1.89"], "heights_over_the_clean_slab's_highest_atom_but_H_ang": [1.71, 1.71], "largest_move_of_a_slab_atom_but_H_ang": 0.16, "bader_charge_e": -0.82, "atoms'_Hirshfeld_moments_muB": [0.0, 0.0], "moment_of_the_cell_muB": 0.0, "work_function_eV": 3.69, "binding_within_the_cluster_lifted_off_and_frozen_eV": 1.92, "binding_of_that_frozen_cluster_to_the_slab_eV": 8.16, "distance_to_its_periodic_image_ang": 9.3, "atoms_from_its_middle_ang": ["Rh -1.10 0.74 0.00", "Rh 1.10 -0.74 0.00"], "nearest_slab_atoms_ang": ["C -1.33 0.89 -1.87", "C 1.34 -0.89 -1.87", "Ta -0.92 -1.38 -1.75", "Ta 0.93 1.38 -1.75", "Ta -1.77 3.10 -1.85", "Ta 1.78 -3.10 -1.85", "Ta -3.55 0.45 -1.86", "Ta 3.55 -0.45 -1.86"]}}, "lone_adatom": {"binding_against_the_free_atom_eV": {"r²SCAN+rVV10": 4.73, "RPBE": 4.23, "PBEsol": 5.6}, "in_r²SCAN+rVV10": {"each_atom's_nearest_in_the_slab_ang": ["C 1.88"], "heights_over_the_clean_slab's_highest_atom_but_H_ang": [1.7], "largest_move_of_a_slab_atom_but_H_ang": 0.19, "bader_charge_e": -0.43, "atoms'_Hirshfeld_moments_muB": [0.0], "moment_of_the_cell_muB": 0.0, "work_function_eV": 3.48}}, "free_atom's_unpaired_electrons": {"r²SCAN+rVV10": 3.0, "RPBE": 3.0, "PBEsol": 3.0}, "bulk_metal_cohesive_energy_eV": {"r²SCAN+rVV10": 5.79, "RPBE": 4.99, "PBEsol": 6.68}, "clean_slab_in_r²SCAN+rVV10": {"work_function_eV": 3.57}, "run_times": ["relaxations with a learned potential, and not DFT, 5 runs (105 to 106 atoms): 1 to 13 s each on one shared H100.", "search for a cluster's structures on the learned potential PET-MAD-S v1.6.0, 2 runs (105 to 106 atoms): 313 to 358 s each on 8 vCPUs (AMD EPYC, Intel Xeon).", "search for a cluster's structures on the learned potential PET-OMat-S v1.0.0, 2 runs (105 to 106 atoms): 169 to 393 s each on 8 vCPUs (AMD EPYC).", "r²SCAN+rVV10 points of a first look at a cluster, in the DFT code, 5 runs (105 to 106 atoms): 207 to 503 s each on 16 vCPUs (AMD EPYC, Intel Xeon).", "r²SCAN+rVV10 points of a first look at a cluster (first steps chosen on PET-MAD-S v1.6.0, corrected to them), in the DFT code, 4 runs (105 to 106 atoms): 233 to 675 s each on 16 vCPUs (AMD EPYC, Intel Xeon).", "r²SCAN+rVV10 points of a first look at a cluster (first steps chosen on PET-OMat-S v1.0.0, corrected to them), in the DFT code, 7 runs (105 to 106 atoms): 206 to 1,017 s each on 16 vCPUs (AMD EPYC, Intel Xeon).", "r²SCAN+rVV10 points that relax a cluster (first steps chosen on PET-OMat-S v1.0.0, corrected to them), in the DFT code (106 atoms): 3,728 s on 16 vCPUs (AMD EPYC).", "r²SCAN+rVV10 points that relax a cluster, with the search for lower states (first steps chosen on PET-MAD-S v1.6.0, corrected to them), in the DFT code (106 atoms): 533 s on 32 vCPUs (AMD EPYC).", "RPBE points that relax a cluster, with the search for lower states (first steps chosen on PET-MAD-S v1.6.0, corrected to them), in the DFT code (106 atoms): 410 s on 32 vCPUs (Intel Xeon).", "PBEsol points that relax a cluster, with the search for lower states (first steps chosen on PET-MAD-S v1.6.0, corrected to them), in the DFT code (106 atoms): 306 s on 32 vCPUs (AMD EPYC).", "r²SCAN+rVV10 single points of a cluster lifted off its slab, with the search for lower states, in the DFT code (2 atoms): 135 s on 8 vCPUs (AMD EPYC).", "r²SCAN+rVV10 relaxation of a clean slab (104 atoms): 1,177 s on 16 vCPUs (AMD EPYC).", "test of whether clusters break a slab's bonds, on the learned potential PET-MAD-S v1.6.0 (108 atoms): 239 s on 4 vCPUs (AMD EPYC).", "test of whether clusters break a slab's bonds, on the learned potential PET-OMat-S v1.0.0 (108 atoms): 139 s on 4 vCPUs (AMD EPYC).", "drawing of a cluster's random starts, 14 runs (105 to 110 atoms): 2 to 4 s each on 4 vCPUs (AMD EPYC, Intel Xeon).", "r²SCAN+rVV10 points that relax a cluster, with the search for lower states, in the DFT code (105 atoms): 1,005 s on 32 vCPUs (Intel Xeon).", "RPBE relaxation of a clean slab, 2 runs (104 atoms): 43 to 928 s each on 16 vCPUs (AMD EPYC, Intel Xeon).", "RPBE points that relax a cluster, with the search for lower states, in the DFT code (105 atoms): 377 s on 32 vCPUs (AMD EPYC).", "PBEsol relaxation of a clean slab, 2 runs (104 atoms): 40 to 689 s each on 16 vCPUs (AMD EPYC, Intel Xeon).", "PBEsol points that relax a cluster, with the search for lower states, in the DFT code (105 atoms): 473 s on 32 vCPUs (Intel Xeon).", "r²SCAN+rVV10 single point of a clean slab, with the search for lower states, in the DFT code (104 atoms): 771 s on 16 vCPUs (AMD EPYC).", "r²SCAN+rVV10 states of a free atom in the DFT code (1 atoms): 35 s on 8 vCPUs (AMD EPYC).", "r²SCAN+rVV10 relaxation of a bulk metal in the DFT code (1 atoms): 9 s on 8 vCPUs (AMD EPYC).", "RPBE single point of a clean slab, with the search for lower states, in the DFT code (104 atoms): 477 s on 16 vCPUs (AMD EPYC).", "RPBE states of a free atom in the DFT code (1 atoms): 13 s on 8 vCPUs (AMD EPYC).", "RPBE relaxation of a bulk metal in the DFT code (1 atoms): 8 s on 8 vCPUs (AMD EPYC).", "PBEsol single point of a clean slab, with the search for lower states, in the DFT code (104 atoms): 476 s on 16 vCPUs (AMD EPYC).", "PBEsol states of a free atom in the DFT code (1 atoms): 15 s on 8 vCPUs (AMD EPYC).", "PBEsol relaxation of a bulk metal in the DFT code (1 atoms): 8 s on 8 vCPUs (AMD EPYC)."]}